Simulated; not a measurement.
{"formula": "K3CmSi2O7", "space_group": "P6_3/mmc", "property": "magnetic ordering temperature, exchange couplings and magnons", "method": {"name": "r²SCAN fit to collinear orders' energies, with a classical Monte Carlo", "program": "The DFT code and UppASD 6.0.2", "known_error": "Our tests had too few crystals with such spins to give its error."}, "notes": ["These values belong to the calculated collinear order, which may well not be the real one, and another order would have others.", "The couplings are from the energies of collinear orders, with the relaxed crystal held. 10 runs were made, in cells of up to 52 atoms. The k-meshes have 12 to 32 points.", "The Curie–Weiss temperature is much rougher than an ordering temperature, and can have the wrong sign where couplings compete.", "With the same couplings, quantum spins S would have mean-field and Curie–Weiss temperatures (S + 1)/S times as large as these classical ones.", "The remaining notes are on the crystal's structure and ground state.", "Nearly all the compounds of Cm from which the hull is built are copies of like elements' compounds, so a missing competing phase is likelier than usual.", "The gap in r²SCAN is typically 20 to 30% too narrow, by our tests.", "With spin–orbit coupling a gap in r²SCAN is usually too narrow, so it needn't be nearer the real one than the gap without.", "r²SCAN can choose the wrong magnetic order, or give one to a crystal that really has none."], "caution": "Some of these results are doubtful; see the notes after them.", "structure": {"cell": {"a": 5.867, "c": 14.349}, "sites": [["K", "2b", 0, 0, 0.25], ["K", "4f", "1/3", "2/3", 0.5863], ["Cm", "2a", 0, 0, 0], ["Si", "4f", "1/3", "2/3", 0.1353], ["O", "2c", "1/3", "2/3", 0.25], ["O", "12k", 0.1819, 0.3638, 0.0993]], "relaxed_in": "r²SCAN", "starting_structure": "a guess, made by putting other elements into another crystal's structure, with its cell estimated from like compounds, by learned potentials and a fit to DFT's volumes"}, "values": {"curie_temperature_K": null}, "ground_state": {"method": "r²SCAN", "program": "dft", "energy_above_hull_meV_per_atom": 9, "magnetic_order": "ferromagnetic", "kind_of_order_is_decided_in_this_method": false}, "notes_on_the_results": {"notes": ["Because of the f moments of Cm, none of the figures below is given as a value.", "They are fitted to E = −Σ J e·e over pairs of unit vectors, so a positive J favours parallel spins. There are 3 couplings, out to 9.3 Å, which take in those of longer bonds. Of the couplings, 1 is too small to tell from none, and taken as none. The fit misses the energies by 0.00 meV per spin, where those energies span 0.35 meV per spin. The spins are Cm 7.0 μB, by the orders' net moments. Spin–orbit coupling is left out, and the functional describes the f moments of Cm badly, so what follows may be far from the truth. One of the orders lies 0.35 meV per spin below the calculated order.", "The chief couplings in meV, each with the first atom's number of such neighbours: Cm–Cm −0.09 (6 at 5.87 Å), 0.00 (12 at 9.27 Å).", "All of one atom's couplings add up to: Cm −0.53 meV.", "Cooled in UppASD, the model ends in a spiral with a period of about 8.8 Å, 0.39 meV per spin below this order. In that state the Cm–Cm pairs at 5.87 Å that are parallel in this order have a mean cosine of −0.50, and the Cm–Cm pairs at 9.27 Å that are parallel in this order have a mean cosine of −0.50.", "In a classical Monte Carlo (UppASD) the cooled state orders at 0.38 K, against 1.0 K in mean field. That state isn't the collinear order that was calculated. The Curie–Weiss temperature is −2.0 K for these classical spins.", "The remaining notes are on the crystal's structure and ground state.", "The crystal lies 9 meV per atom above another structure of this formula, one built by analogy with a form of K₃GdSi₂O₇, in space group P6_3/mcm.", "The magnetic order is undecided, since the lowest states are too close to rank with confidence.", "The gap depends on the order: in r²SCAN and on the same k-points, another state, with opposed spins and no net moment, has a gap that is 0.05 eV wider."]}, "run_times": {"this_property": ["r²SCAN single point, 2 runs (26 atoms, 32 k-points, spin-polarised): 62 to 67 s each on 4 vCPUs (Intel Xeon).", "r²SCAN single point, 8 runs (52 atoms, spin-polarised): from 27 s (16 k-points) to 77 s (15 k-points) on 16 vCPUs, summing to 7.5 min.", "UppASD, classical Heisenberg Monte Carlo temperature scan with the model's ground state (2 spins and 18 couplings per cell, supercells of some thousands of spins): 48 s on 16 vCPUs (AMD EPYC).", "Together these used 2.4 vCPU-hours."]}}